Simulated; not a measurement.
{"title": "The binding of Ti–O pairs in RuAl", "host": {"structure": "CsCl type", "space_group": "Pm-3m (221)", "sites_in_the_supercell": 108, "its_shortest_side_Å": 12.7}, "method": "Plane-wave PAW DFT in VASP 6.6.1, at 0 K and with no zero-point energy, in one periodic supercell of the ideal crystal. The learned potential PET-MAD proposed starts, and r²SCAN relaxed them. PBEsol and RPBE are single points on those structures, scaled to each one's own volume, and might themselves prefer others. All three share r²SCAN's corrections for a denser k-mesh and for elastic images. Relaxations were at a fixed lattice, at 420 eV on a 2×2×2 Γ-centred mesh. The pairs' began shaken, and any symmetry that they nearly ended with was then made exact. The guests' values are from final single points at 500 eV, on a 4×4×4 Γ-centred mesh, with Gaussian smearing of 0.2 eV extrapolated to none. The denser mesh is 5×5×5 Γ-centred, with r²SCAN's density held, so VASP warns of its stress and forces, which aren't used. The potential relaxed 34 placings of the pair, and r²SCAN 3 of those: the nearest few, and the potential's lowest. So a lower form, or a bound one further apart, can have been missed. Sites are compared without the correction for images, in the limit where the host is rich in Ru, and another composition can favour another site. Alone, Ti was first relaxed without spin, and then given a starting moment in the final point. No lone moment over 0.15 μB lasted, and the pairs ran without spin. A run with spin began with a few cycles of PBEsol+U, which aren't meant to converge, so that its moments started full. No value has a U.", "definitions": "A binding energy is the total energy of the two lone guests' cells, less that of the pair's cell and the perfect one, so it's positive where they attract. It's corrected for each cell's elastic energy with its periodic images, by point dipoles in an anisotropic continuum, from r²SCAN's stresses and stiffness in all three methods. Each guest is on the site that r²SCAN found lowest for it alone, of those listed as tried, and may shift in a pair. Only the lowest place of each sort is given, and another, such as a second kind of void, can lie within 0.03 eV. The host lacks only the atoms that the guests replace. No further vacancy, antisite or third guest takes part, and nothing precipitates, though any of those may lie far lower. Spins are collinear, with no spin–orbit coupling. A relaxation volume is that by which the free crystal would swell, and a moment is that in the atom's own sphere. A guest's neighbours are the host's atoms up to 0.35 Å beyond its nearest. A lone guest's offset of under 0.1 Å from its site may only be left from a shaken start.", "lab_check": "Pairs in compounds haven't been checked against measurements.", "known_errors": "The cell's size is probably the largest error. Going from 108 to 256 atoms moved r²SCAN's binding energy of the closest pair by 0.004 eV (2%) for Al–Al in Cu and 0.005 (10%) for Cu–Cu in Al, but by 0.08 (48%) for Ti–O in Al, whose greatest fell by 0.06 (60%). So one of under about 0.1 eV may be the cell's, even where the methods agree. Relaxing at the coarser settings can leave 0.02 eV, which is 20% of a weak binding of 0.1 eV. In five cases, denser meshes moved r²SCAN's by up to 0.024 eV (at most 14% of a case's largest), and the other two methods', with the shared correction, by up to 0.04 (at most 42%). In two, a higher cutoff with harder datasets moved them by up to 0.008 eV (5%). Those tests moved a lone guest's relaxation volume by up to 1.3 Å³ (20%). A harder search with the same potential, from another seed, found no lower pair in 6 of 6 cases. All these tests were in Al or Cu, but for one of the self-consistent mesh in Mo. Halving the smearing moves a binding energy by 0.005 eV on average (5% of a weak one), and by up to 0.025. No second code has repeated these values.", "host's_volume_per_atom_Å³": {"r²SCAN": 13.27, "PBEsol": 13.19, "RPBE": 13.78}, "lone_guests_in_r²SCAN": {"Ti": {"site": "in place of Al", "other_sites_tried_eV_above_it": {"in place of Ru": 2.06}, "neighbours_Å": "8 Ru at 2.61", "off_its_site_Å": 0.0, "Bader_charge": 1.47, "moment_μB": 0.0, "relaxation_volume_Å³": 2.4, "principal_elastic_dipoles_eV": [3.4, 3.4, 3.4]}, "O": {"site": "between the sites", "other_sites_tried_eV_above_it": {"off-centre in a vacancy of Al": 2.0, "off-centre in a vacancy of Ru": 1.06}, "neighbours_Å": "2 Al at 1.81, 4 Ru at 2.16", "Bader_charge": -1.42, "relaxation_volume_Å³": 7.8, "principal_elastic_dipoles_eV": [9.2, 9.2, 14.2]}}, "pairs": [{"distance_Å": 1.92, "binding_energy_eV": {"r²SCAN": 0.243, "PBEsol": 0.323, "RPBE": 0.27}, "of_which_the_corrections_eV": {"for_images": 0.016, "to_the_densest_mesh": 0.01}, "r²SCAN": {"shared_neighbours": 0, "change_in_relaxation_volume_Å³": 0.4, "host's_largest_move_Å": 0.42, "Ti": {"neighbours_Å": "4 Ru at 2.49, 1 Al at 2.77, 4 Ru at 2.78", "off_its_site_Å": 0.29, "Bader_charge": 1.48}, "O": {"neighbours_Å": "1 Al at 1.77", "Bader_charge": -1.29}}}, {"distance_Å": 3.43, "binding_energy_eV": {"r²SCAN": -0.065, "PBEsol": -0.058, "RPBE": -0.059}, "of_which_the_corrections_eV": {"for_images": 0.013, "to_the_densest_mesh": 0.007}, "r²SCAN": {"shared_neighbours": 0, "change_in_relaxation_volume_Å³": 0.0, "host's_largest_move_Å": 0.33, "Ti": {"neighbours_Å": "2 Ru at 2.56, 2 Ru at 2.60, 2 Ru at 2.62, 2 Ru at 2.65", "off_its_site_Å": 0.07, "Bader_charge": 1.46}, "O": {"neighbours_Å": "2 Al at 1.81, 2 Ru at 2.14", "Bader_charge": -1.42}}}, {"distance_Å": 4.52, "binding_energy_eV": {"r²SCAN": 0.01, "PBEsol": 0.014, "RPBE": 0.011}, "of_which_the_corrections_eV": {"for_images": 0.013, "to_the_densest_mesh": 0.009}, "r²SCAN": {"shared_neighbours": 0, "change_in_relaxation_volume_Å³": 0.1, "host's_largest_move_Å": 0.32, "Ti": {"neighbours_Å": "2 Ru at 2.59, 3 Ru at 2.60, 3 Ru at 2.61", "off_its_site_Å": 0.02, "Bader_charge": 1.46}, "O": {"neighbours_Å": "2 Al at 1.81, 1 Ru at 2.14", "Bader_charge": -1.42}}}], "greatest_binding_energy_of_these_eV": {"r²SCAN": 0.243, "PBEsol": 0.323, "RPBE": 0.27}, "the_methods'_agreement": {"the_closest_form": "attracts in r²SCAN, PBEsol and RPBE", "each_method's_lowest_form": "attracts in r²SCAN, PBEsol and RPBE", "methods_that_prefer_another_form_than_r²SCAN's_by_over_0.02_eV": "none"}, "pairing_constant": {"about": "The number of pairs over the product of the lone guests' numbers, all three counted per host atom, in a dilute solution at equilibrium. It's summed over the listed forms that bind, each by its number of orientations, and has no vibrational or magnetic entropy, so it's good only to an order of magnitude at best. It's less sure where a lone guest rattles on its site, as F does in Cu, whose 24 orientations could as well count as one. The guests may not move fast enough to reach it.", "log10_at_100_°C": {"r²SCAN": 3.9, "PBEsol": 5.0, "RPBE": 4.2}, "log10_at_400_°C": {"r²SCAN": 2.5, "PBEsol": 3.0, "RPBE": 2.6}}, "atoms_near_r²SCAN's_lowest_pair_Å": "Ti 0.00 0.00 0.00; O 0.00 0.00 -1.92; Al 0.00 0.00 -3.69; Ru -1.51 -1.51 -1.78; Ru 1.51 -1.51 -1.78; Ru 1.51 1.51 -1.78; Ru -1.51 1.51 -1.78; Ru -1.51 -1.51 1.26; Ru -1.51 1.51 1.26; Ru 1.51 -1.51 1.26; Ru 1.51 1.51 1.26; Al 0.00 0.00 2.77; Al 0.00 -3.00 -0.25; Al 3.00 0.00 -0.25; Al -3.00 0.00 -0.25; Al 0.00 3.00 -0.25; Al 0.00 -3.00 -3.32; Al 3.00 0.00 -3.32; Al -3.00 0.00 -3.32; Al 0.00 3.00 -3.32", "run_times": ["a reference's energy against its size, by r²SCAN in VASP, 3 runs (2 to 4 atoms): 88 to 187 s each on 32 vCPUs (AMD EPYC).", "a reference's energy against its size, by PBEsol in VASP (2 atoms): 73 s on 32 vCPUs (AMD EPYC).", "a reference's energy against its size, by RPBE in VASP (2 atoms): 58 s on 32 vCPUs (Intel Xeon).", "a relaxation by r²SCAN at the quick settings, in VASP, 15 runs (108 to 109 atoms): 2,257 to 9,545 s each on 32 vCPUs (AMD EPYC, Intel Xeon).", "the strained host, for its stiffness, by r²SCAN in VASP, 6 runs (2 atoms): 704 to 907 s each on 32 vCPUs (AMD EPYC, Intel Xeon).", "tests of the perfect cell for a distortion and a moment, by r²SCAN in VASP (108 atoms): 12,940 s on 32 vCPUs (AMD EPYC).", "a single point by r²SCAN at the final settings, and on a denser mesh with its density held, in VASP, 9 runs (108 to 109 atoms): 2,471 to 17,819 s each on 32 vCPUs (AMD EPYC, Intel Xeon).", "a search with the learned potential PET-MAD, 9 runs: 24 to 116 s each on 8 vCPUs (AMD EPYC, Intel Xeon).", "a single point by PBEsol at the final settings, in VASP, 6 runs (108 to 109 atoms): 596 to 4,818 s each on 32 vCPUs (AMD EPYC, Intel Xeon).", "a single point by RPBE at the final settings, in VASP, 6 runs (108 to 109 atoms): 871 to 4,225 s each on 32 vCPUs (AMD EPYC, Intel Xeon)."]}